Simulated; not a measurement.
{"formula": "Ca5ScZn6", "space_group": "Cmmm", "property": "plasma frequency and Fermi velocity", "method": {"name": "r²SCAN", "program": "The DFT code and BoltzTraP2 26.3.1", "known_error": "In our tests on 28 metals, its plasma frequencies missed the measured ones by 13% in the median and were mostly too high, most of all in the magnets Fe and FeSn, at 1.7 and 2.6 times the measured."}, "notes": ["BoltzTraP2 interpolated the bands from 2290 irreducible k-points. The sums over the Fermi surface are at 300 K, without spin–orbit coupling. The plasma frequency is Drude's, unscreened. All electrons are taken to have one mean free path λ, which isn't calculated. Correlations that make electrons heavier are left out."], "values": {"plasma_frequency_eV": 4.4, "rms_fermi_velocity_1e5_m_per_s": 5.41, "resistivity_times_mean_free_path_1e-16_ohm_m2": 14.7, "lowest_plasma_frequency_eV": 4.04, "highest_plasma_frequency_eV": 4.56, "resistivity_times_mean_free_path_along_best_axis_1e-16_ohm_m2": 13.5, "resistivity_times_mean_free_path_along_worst_axis_1e-16_ohm_m2": 16.4}, "structure": {"cell": {"a": 5.051, "b": 15.341, "c": 7.183}, "sites": [["Ca", "2a", 0, 0, 0], ["Ca", "4i", 0, 0.3311, 0], ["Ca", "4j", 0, 0.331, 0.5], ["Sc", "2d", 0, 0, 0.5], ["Zn", "4l", 0, 0.5, 0.2846], ["Zn", "8n", 0, 0.1552, 0.266]], "relaxed_in": "r²SCAN", "starting_structure": "a guess, made by putting other elements into a known structure and scaling its cell"}, "ground_state": {"method": "r²SCAN", "program": "dft", "energy_above_hull_meV_per_atom": 36, "magnetic_order": "none"}, "notes_on_the_results": {"notes": ["The plasma frequency is 4.56 eV along a, 4.56 along b and 4.04 along c, with a root mean square of 4.40. On their own k-mesh, these sums have 0.59 states per eV and atom at the Fermi level.", "The resistivity times λ is 13.5 × 10⁻¹⁶ Ω m² along a, 14.5 along b and 16.4 along c, with a harmonic mean of 14.7."]}, "run_times": {"this_property": ["r²SCAN single point with band energies, 10 runs (12 atoms, 160 k-points): from 9 s (bands at 60 k-points) to 48 s (bands at 1,145 k-points) on 16 vCPUs, summing to 3.9 min.", "BoltzTraP2, band interpolation and Boltzmann transport, 5 runs (12 atoms): from 6 s (9 bands, 60 irreducible k-points) to 35 s (9 bands, 2,290 irreducible k-points) on 4 vCPUs (AMD EPYC), summing to 66 s.", "Together these used 67 vCPU-minutes."]}}